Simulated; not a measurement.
{"material": "I4/mmm Sr₄P₂O(001) on Fm-3m MgO(100)", "family": "junctions of semiconductors and insulators", "design": {"substrate": "MgO", "film": "Sr4P2O", "fit": 1}, "method": "One abrupt interface between two stoichiometric slabs in vacuum, at 0 K, with the film strained to the substrate. Indices are on the axes of each space group's standard setting. Each crystal was relaxed beforehand in r²SCAN+rVV10 in VASP. The learned potential PET-MAD ranked its faces and endings, and with D3 chose the arrangement, and but for magnetic metals and some other magnets set the film's thinning and inner displacements and each slab's far face, which DFT holds as they are. r²SCAN+rVV10 in our DFT code (PAW, 480 eV, dipole correction) relaxed up to 6 Å on each side of the interface, and the same atoms of each slab alone, for up to three pairs of endings. The values are those of the pair with the highest work of separation less the cost of its two cuts, which is the potential's less what the bare slabs gain in DFT. Band edges are those of the unstrained bulk crystals in HSE06, plus any spin–orbit shift from r²SCAN in VASP, lined up by the atoms' potentials in each slab's middle, and followed to the interface along any field there.", "check_against_measurements": {"summary": "The valence offsets were compared with published measurements on 103 pairs, whatever face was measured, and the conduction offsets on 40, many of them derived from measured gaps. They were 0.91 and 0.93 eV off (root mean square). Half of the valence offsets were within 0.38 eV, but 19 missed by over 1 eV, and the worst by 3.9 eV. Sorted afterwards, those with a face that is said to be made neutral by a partly filled plane, or with a warning of a field, did no better than predicting no change, and those with a gap of over 6 eV were about 1.2 eV off. The work and the dipole are unchecked. About a fifth of the library was added after this comparison: most of its magnets, ordered alloys and semimetals, every crystal of over 24 atoms, and those with Pr, Nd or a noble gas.", "properties": {"valence offset": {"bar": "missed, with a mean error in a change of 0.92 eV, against a bar of 0.35 and 1.76 for predicting no change", "least_change_taken_as_resolved": "0.95 eV"}, "conduction offset": {"bar": "missed, with a mean error in a change of 0.70 eV, against a bar of 0.35 and 1.42 for predicting no change", "least_change_taken_as_resolved": "0.95 eV"}}}, "known_limit": "Our DFT code often warns that a k-mesh, which is shifted off Γ, lacks the crystal's symmetry. For 107 bulk crystals with that warning, the HSE06 gaps were within 0.1 eV of VASP's. Its effect on the slabs is untested.", "warnings": ["Nothing tests how far the two crystals would react in time, or whether this interface could be grown. Other faces, endings or oxygen contents can give very different values."], "substrate": {"formula": "MgO", "space_group": "Fm-3m", "lattice_lengths_A": [4.185, 4.185, 4.185], "face": "(100)", "cells_in_the_ending": 1, "outer_planes_before_relaxing": "MgO, MgO at 2.1 Å", "on_the_relaxed_bare_face": "each element's outermost atom lies at a depth of 0.0 Å for O and 0.0 Å for Mg", "hse06_gap_eV": 6.69, "r2scan_rvv10_gap_without_spin_orbit_coupling_eV": 5.78, "spin_orbit_coupling_included": false, "bare_ionisation_energy_eV": 6.3, "bare_electron_affinity_eV": -0.39}, "film": {"formula": "Sr4P2O", "space_group": "I4/mmm", "lattice_lengths_A": [4.796, 4.796, 15.947], "face": "(001)", "cells_in_the_ending": 1, "outer_planes_before_relaxing": "Sr, P at 0.6 Å, Sr₂O at 2.8 Å", "on_the_relaxed_bare_face": "each element's outermost atom lies at a depth of 0.0 Å for Sr, 0.5 Å for P and 2.5 Å for O", "note": "The lattice lengths are the unstrained crystal's, and the bare levels the strained film's.", "hse06_gap_eV": 1.91, "r2scan_rvv10_gap_without_spin_orbit_coupling_eV": 1.52, "spin_orbit_coupling_included": true, "bare_ionisation_energy_eV": 3.69, "bare_electron_affinity_eV": 1.78}, "fit": "2 cells of Sr₄P₂O(001) on 5 of MgO(100), with [110] along [01-3], in 43.8 Å² and 132 atoms; the film is strained by −2.5% and −2.5% in the plane and +1.4% along its normal", "values": {"valence_offset_eV": 2.77, "conduction_offset_eV": -2.02, "work_of_separation_J_per_m2": 0.53, "shortest_distance_across_A": 2.65, "interface_dipole_eV": 0.15, "alignment": "straddling (type I), with the lower conduction edge in Sr₄P₂O and the higher valence edge in Sr₄P₂O"}, "standard_errors": {}, "definitions": {"valence_offset_eV": "The film's valence edge less the substrate's.", "conduction_offset_eV": "The film's conduction edge less the substrate's.", "work_of_separation_J_per_m2": "The energy to part the interface into two relaxed slabs, with the film still strained.", "shortest_distance_across_A": "The shortest distance between an atom of the substrate and one of the film.", "interface_dipole_eV": "How far joining raises the film's levels against the substrate's, from where a common vacuum level puts them."}, "search": ["the learned potential PET-MAD, with D3's dispersion, relaxed 32 placings, and has a work of separation of 0.59 J/m² for this one", "MgO ends, before relaxing and in one cell of its face, in MgO, MgO at 2.1 Å", "Sr₄P₂O ends, before relaxing and in one cell of its face, in Sr, P at 0.6 Å, Sr₂O at 2.8 Å"], "other_endings": [], "bonding": "shortest distance across 2.65 Å (Sr–O, the film's atom first); contacts within 1.17 times their covalent radii and 0.7 Å of both atoms' shortest: Sr–O 4.6 per nm² at 2.65–2.69 Å, Sr–Mg 4.6 per nm² at 3.14–3.18 Å", "structure": {"cell_A": [[2.959, 5.918, 0.0], [-5.918, 2.959, 0.0], [0.0, 0.0, 56.0]], "symbols": "Mg O Mg O Mg O Mg O Mg O Mg O Mg O Mg O Mg O Mg O Mg O Mg O Mg O Mg O Mg O Mg O Mg O Mg O Mg O Mg O Mg O Mg O Mg O Mg O Mg O Mg O Mg O Mg O Mg O Mg O Mg O Mg O Mg O Mg O Mg O Mg O Mg O Mg O Mg O Mg O Mg O Mg O Mg O Mg O Mg O Sr P Sr Sr O P Sr Sr P Sr Sr O P Sr Sr P Sr Sr O P Sr Sr P Sr Sr O P Sr Sr P Sr Sr O P Sr Sr P Sr Sr O P Sr", "substrate_atoms": 90, "positions_from_the_learned_potential_A": [[-2.96, 2.96, 7.41], [-1.48, 4.44, 7.39], [-1.48, 4.44, 9.49], [-2.96, 2.96, 9.51], [-0.0, 5.92, 11.59], [-1.48, 4.44, 11.61], [-1.48, 4.44, 13.69], [-2.96, 5.92, 13.69], [-2.96, 2.96, 15.78], [-1.48, 4.44, 15.78], [-1.48, 4.44, 17.87], [-0.0, 2.96, 17.87], [-2.95, 2.96, 19.96], [-1.48, 4.44, 19.96], [-1.45, 4.43, 22.09], [-2.94, 2.96, 22.01], [-2.99, 2.91, 24.02], [-1.52, 4.39, 24.33], [-2.96, 5.92, 7.41], [-1.48, 7.4, 7.39], [-1.48, 7.4, 9.49], [-2.96, 5.92, 9.51], [-2.96, 2.96, 11.59], [-1.48, 7.4, 11.61], [-1.48, 7.4, 13.69], [-2.96, 8.88, 13.69], [-2.96, 5.92, 15.78], [-1.48, 7.4, 15.78], [-1.48, 7.4, 17.87], [-0.0, 5.92, 17.87], [-2.96, 5.92, 19.97], [-1.48, 7.39, 19.96], [-1.48, 7.37, 22.03], [-2.96, 5.92, 22.06], [-2.95, 5.92, 24.15], [-1.51, 7.42, 24.08], [2.96, 5.92, 7.41], [-4.44, 4.44, 7.39], [-4.44, 4.44, 9.49], [2.96, 5.92, 9.51], [-2.96, 5.92, 11.59], [-4.44, 4.44, 11.61], [-4.44, 4.44, 13.69], [0.0, 2.96, 13.69], [0.0, 0.0, 15.78], [-4.44, 4.44, 15.78], [-4.44, 4.44, 17.87], [-2.96, 2.96, 17.87], [2.95, 5.92, 19.96], [-4.44, 4.44, 19.96], [-4.44, 4.46, 22.03], [2.94, 5.92, 22.03], [-5.88, 3.01, 24.06], [-4.39, 4.42, 24.07], [-0.0, 2.96, 7.41], [1.48, 4.44, 7.39], [1.48, 4.44, 9.49], [-0.0, 2.96, 9.51], [2.96, 5.92, 11.59], [1.48, 4.44, 11.61], [1.48, 4.44, 13.69], [0.0, 5.92, 13.69], [0.0, 2.96, 15.78], [1.48, 4.44, 15.78], [1.48, 4.44, 17.87], [-2.96, 5.92, 17.87], [-0.0, 2.96, 19.97], [1.48, 4.44, 19.97], [1.46, 4.45, 22.1], [0.01, 2.98, 22.08], [0.05, 2.9, 24.39], [1.53, 4.48, 24.35], [-0.0, 5.92, 7.41], [-1.48, 1.48, 7.39], [-1.48, 1.48, 9.49], [-0.0, 5.92, 9.51], [-0.0, 2.96, 11.59], [-1.48, 1.48, 11.61], [-1.48, 1.48, 13.69], [-2.96, 2.96, 13.69], [0.0, 5.92, 15.78], [-1.48, 1.48, 15.78], [-1.48, 1.48, 17.87], [2.96, 5.92, 17.87], [0.0, 5.91, 19.97], [-1.48, 1.48, 19.96], [-1.48, 1.48, 22.07], [-0.0, 5.9, 22.08], [-0.06, 5.98, 24.41], [-1.49, 1.48, 24.17], [-2.24, 3.61, 48.61], [0.73, 2.12, 48.03], [-1.5, 1.38, 45.85], [-0.01, 4.34, 45.85], [-2.23, 3.6, 46.02], [0.73, 2.12, 43.59], [-2.23, 3.6, 42.96], [0.73, 2.12, 40.54], [-2.23, 3.6, 39.91], [-0.01, 4.34, 37.71], [-1.49, 1.38, 37.71], [0.73, 2.12, 37.71], [-2.23, 3.6, 35.51], [0.73, 2.12, 34.88], [-2.23, 3.6, 32.46], [0.73, 2.12, 31.82], [-1.74, 1.33, 29.52], [0.03, 4.15, 29.71], [-2.26, 3.64, 29.48], [0.61, 2.21, 27.32], [-2.1, 3.8, 26.88], [2.2, 5.09, 48.61], [-0.75, 6.56, 48.03], [-2.98, 5.82, 45.85], [-4.45, 2.87, 45.85], [2.21, 5.08, 46.02], [-0.75, 6.56, 43.59], [2.21, 5.08, 42.96], [-0.75, 6.56, 40.54], [2.21, 5.08, 39.91], [-4.45, 2.86, 37.71], [-2.97, 5.82, 37.71], [-0.75, 6.56, 37.71], [2.21, 5.08, 35.51], [-0.75, 6.56, 34.88], [2.21, 5.08, 32.46], [-0.75, 6.56, 31.82], [-2.76, 5.92, 29.66], [-4.56, 3.13, 29.45], [2.18, 5.09, 29.49], [-0.77, 6.52, 27.33], [2.02, 4.9, 26.9]], "relaxed_positions_A": [[-2.96, 2.96, 7.41], [-1.48, 4.44, 7.39], [-1.48, 4.44, 9.49], [-2.96, 2.96, 9.51], [-0.0, 5.92, 11.59], [-1.48, 4.44, 11.61], [-1.48, 4.44, 13.69], [-2.96, 5.92, 13.69], [-2.96, 2.96, 15.78], [-1.48, 4.44, 15.78], [-1.48, 4.44, 17.87], [0.0, 2.96, 17.87], [-2.95, 2.96, 19.97], [-1.48, 4.44, 19.98], [-1.45, 4.43, 22.1], [-2.95, 2.96, 22.03], [-3.0, 2.91, 24.03], [-1.52, 4.38, 24.35], [-2.96, 5.92, 7.41], [-1.48, 7.4, 7.39], [-1.48, 7.4, 9.49], [-2.96, 5.92, 9.51], [-2.96, 2.96, 11.59], [-1.48, 7.4, 11.61], [-1.48, 7.4, 13.69], [-2.96, 8.88, 13.69], [-2.96, 5.92, 15.78], [-1.48, 7.4, 15.78], [-1.48, 7.4, 17.87], [0.0, 5.92, 17.87], [-2.96, 5.92, 19.97], [-1.48, 7.39, 19.97], [-1.48, 7.37, 22.05], [-2.96, 5.92, 22.08], [-2.95, 5.91, 24.15], [-1.52, 7.42, 24.1], [2.96, 5.92, 7.41], [-4.44, 4.44, 7.39], [-4.44, 4.44, 9.49], [2.96, 5.92, 9.51], [-2.96, 5.92, 11.59], [-4.44, 4.44, 11.61], [-4.44, 4.44, 13.69], [0.0, 2.96, 13.69], [0.0, 0.0, 15.78], [-4.44, 4.44, 15.78], [-4.44, 4.44, 17.87], [-2.96, 2.96, 17.87], [2.95, 5.92, 19.97], [-4.44, 4.44, 19.97], [-4.44, 4.46, 22.05], [2.94, 5.92, 22.04], [-5.88, 3.01, 24.06], [-4.4, 4.42, 24.1], [-0.0, 2.96, 7.41], [1.48, 4.44, 7.39], [1.48, 4.44, 9.49], [-0.0, 2.96, 9.51], [2.96, 5.92, 11.59], [1.48, 4.44, 11.61], [1.48, 4.44, 13.69], [0.0, 5.92, 13.69], [0.0, 2.96, 15.78], [1.48, 4.44, 15.78], [1.48, 4.44, 17.87], [-2.96, 5.92, 17.87], [-0.0, 2.96, 19.98], [1.48, 4.44, 19.98], [1.45, 4.44, 22.11], [0.01, 2.97, 22.11], [0.05, 2.89, 24.37], [1.52, 4.48, 24.37], [-0.0, 5.92, 7.41], [-1.48, 1.48, 7.39], [-1.48, 1.48, 9.49], [-0.0, 5.92, 9.51], [-0.0, 2.96, 11.59], [-1.48, 1.48, 11.61], [-1.48, 1.48, 13.69], [-2.96, 2.96, 13.69], [0.0, 5.92, 15.78], [-1.48, 1.48, 15.78], [-1.48, 1.48, 17.87], [2.96, 5.92, 17.87], [0.0, 5.91, 19.98], [-1.48, 1.48, 19.97], [-1.48, 1.48, 22.09], [-0.0, 5.9, 22.11], [-0.06, 5.98, 24.38], [-1.49, 1.48, 24.19], [-2.24, 3.63, 48.67], [0.72, 2.14, 48.08], [-1.5, 1.4, 45.91], [-0.02, 4.36, 45.91], [-2.24, 3.62, 46.07], [0.72, 2.14, 43.65], [-2.24, 3.62, 43.02], [0.72, 2.14, 40.6], [-2.24, 3.62, 39.97], [-0.02, 4.36, 37.76], [-1.5, 1.4, 37.77], [0.72, 2.14, 37.76], [-2.24, 3.62, 35.57], [0.72, 2.14, 34.93], [-2.24, 3.62, 32.51], [0.72, 2.14, 31.88], [-1.68, 1.36, 29.61], [0.03, 4.21, 29.76], [-2.25, 3.65, 29.58], [0.65, 2.22, 27.43], [-2.09, 3.77, 26.91], [2.2, 5.11, 48.67], [-0.76, 6.57, 48.08], [-2.98, 5.84, 45.91], [-4.46, 2.88, 45.91], [2.2, 5.1, 46.07], [-0.76, 6.58, 43.65], [2.2, 5.1, 43.02], [-0.76, 6.58, 40.6], [2.2, 5.1, 39.97], [-4.46, 2.88, 37.76], [-2.98, 5.84, 37.77], [-0.76, 6.58, 37.76], [2.2, 5.1, 35.57], [-0.76, 6.58, 34.93], [2.2, 5.1, 32.51], [-0.76, 6.58, 31.88], [-2.8, 5.92, 29.69], [-4.53, 3.09, 29.53], [2.19, 5.11, 29.58], [-0.75, 6.55, 27.43], [2.03, 4.98, 26.92]], "largest_force_eV_per_A": 0.025}, "run_times": ["structure search with the learned potential PET-MAD and D3 (132 atoms): 213 s on 16 vCPUs (AMD EPYC).", "r²SCAN+rVV10 potentials and edges of a bulk crystal in our DFT code, 2 runs (2 to 7 atoms): 6 s each on 16 vCPUs (AMD EPYC, Intel Xeon).", "HSE06 band edges of a bulk crystal in our DFT code, 2 runs (2 to 7 atoms): 4 to 9 s each on 16 vCPUs (AMD EPYC).", "r²SCAN+rVV10 relaxation of a slab in our DFT code, 3 runs (42 to 132 atoms): 137 to 1,030 s each on 16 vCPUs (AMD EPYC, Intel Xeon).", "r²SCAN+rVV10 single point of a slab in our DFT code, 3 runs (42 to 132 atoms): 35 to 202 s each on 16 vCPUs (AMD EPYC, Intel Xeon)."]}